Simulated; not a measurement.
{"series": "Adsorption of SiH2I2 on Si(111)", "what_changes": "how the surface is ended", "about": "These values are gathered from the members' own records, and the series may have further members that aren't given here. A pair of members is compared in the methods that have both. The methods disagree on it if two put it in opposite orders, each by more than any stated margin, and it's otherwise too close to tell if one is within that margin. Signs are counted likewise. A percentage is null where the mean size is within the margin. Agreement between methods doesn't show that they're right.", "quantities": [{"quantity": "adsorption energy, in eV", "methods_and_checks": ["Plane-wave PAW DFT, with one adsorbate in a periodic slab's cell. A learned potential proposed the poses, r²SCAN+rVV10 relaxed the best, and the other functionals took its lowest structure, which they relaxed again on metals and left as it was elsewhere, so another form may be lower in them. Each value is for the lowest structure found in which the adsorbate stays whole, counted from the clean slab and the free adsorbate, and is negative for binding. A member that reacted in every start, or in effect in its lowest structure, is missing. Reactions weren't searched for and no barrier was calculated, so a member with no remark on a lower product may be only metastable too. Members can also differ in their cell, as each one's coverage shows, and unlike surfaces in their slab's thickness and in how fully they're ended."], "members": [{"member": "Si(111), with one CH₃ on each top Si atom", "note": "0.9 per nm²; no bond to the surface; its class is unchecked against measurements", "r²SCAN+rVV10": -0.35, "rev-vdW-DF2": -0.32, "RPBE-D3": -0.33, "HSE06-D3": -0.46, "ωB97M-V": -0.41}, {"member": "Si(111), with one Cl on each top Si atom", "note": "0.9 per nm²; no bond to the surface; its class is unchecked against measurements", "r²SCAN+rVV10": -0.32, "rev-vdW-DF2": -0.31, "RPBE-D3": -0.31, "HSE06-D3": -0.46, "ωB97M-V": -0.39}, {"member": "Si(111), with one H on each top Si atom", "note": "0.9 per nm²; no bond to the surface; its class is unchecked against measurements", "r²SCAN+rVV10": -0.3, "rev-vdW-DF2": -0.33, "RPBE-D3": -0.35, "HSE06-D3": -0.54, "ωB97M-V": -0.41}], "agreement": {"margin": 0.05, "all methods": {"on_each_member's_sign": {"agree": 3, "disagree": 0}, "on_each_pair's_order": {"agree": 0, "disagree": 0, "too_close_to_tell": 3}}, "rev-vdW-DF2 against r²SCAN+rVV10": {"on_each_member's_sign": {"agree": 3, "disagree": 0}, "on_each_pair's_order": {"agree": 0, "disagree": 0, "too_close_to_tell": 3}, "mean_difference": 0.00333, "mean_absolute_difference_as_percent_of_the_mean_size": 7.2, "mean_absolute_difference_in_changes_between_members_as_percent_of_their_mean_size": null}, "RPBE-D3 against r²SCAN+rVV10": {"on_each_member's_sign": {"agree": 3, "disagree": 0}, "on_each_pair's_order": {"agree": 0, "disagree": 0, "too_close_to_tell": 3}, "mean_difference": -0.00667, "mean_absolute_difference_as_percent_of_the_mean_size": 8.2, "mean_absolute_difference_in_changes_between_members_as_percent_of_their_mean_size": null}, "HSE06-D3 against r²SCAN+rVV10": {"on_each_member's_sign": {"agree": 3, "disagree": 0}, "on_each_pair's_order": {"agree": 0, "disagree": 0, "too_close_to_tell": 3}, "mean_difference": -0.163, "mean_absolute_difference_as_percent_of_the_mean_size": 50.5, "mean_absolute_difference_in_changes_between_members_as_percent_of_their_mean_size": null}, "ωB97M-V against r²SCAN+rVV10": {"on_each_member's_sign": {"agree": 3, "disagree": 0}, "on_each_pair's_order": {"agree": 0, "disagree": 0, "too_close_to_tell": 3}, "mean_difference": -0.08, "mean_absolute_difference_as_percent_of_the_mean_size": 24.7, "mean_absolute_difference_in_changes_between_members_as_percent_of_their_mean_size": null}}}]}